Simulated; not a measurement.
{"material": "P4₂/mnm SnO₂(100) on Cmc2₁ Si₂N₂O(110)", "family": "junctions of semiconductors and insulators", "design": {"substrate": "Si2N2O", "film": "SnO2", "fit": 1}, "method": "One abrupt interface between two stoichiometric slabs in vacuum, at 0 K, with the film strained to the substrate. Indices are on the axes of each space group's standard setting. Each crystal was relaxed beforehand in r²SCAN+rVV10 in VASP. The learned potential PET-MAD ranked its faces and endings, and with D3 chose the arrangement, and but for magnetic metals and some other magnets set the film's thinning and inner displacements and each slab's far face, which DFT holds as they are. r²SCAN+rVV10 in our DFT code (PAW, 480 eV, dipole correction) relaxed up to 6 Å on each side of the interface, and the same atoms of each slab alone, for up to three pairs of endings. The values are those of the pair with the highest work of separation less the cost of its two cuts, which is the potential's less what the bare slabs gain in DFT. Band edges are those of the unstrained bulk crystals in HSE06, plus any spin–orbit shift from r²SCAN in VASP, lined up by the atoms' potentials in each slab's middle, and followed to the interface along any field there.", "check_against_measurements": {"summary": "The valence offsets were compared with published measurements on 103 pairs, whatever face was measured, and the conduction offsets on 40, many of them derived from measured gaps. They were 0.91 and 0.93 eV off (root mean square). Half of the valence offsets were within 0.38 eV, but 19 missed by over 1 eV, and the worst by 3.9 eV. Sorted afterwards, those with a face that is said to be made neutral by a partly filled plane, or with a warning of a field, did no better than predicting no change, and those with a gap of over 6 eV were about 1.2 eV off. The work and the dipole are unchecked. About a fifth of the library was added after this comparison: most of its magnets, ordered alloys and semimetals, every crystal of over 24 atoms, and those with Pr, Nd or a noble gas.", "properties": {"valence offset": {"bar": "missed, with a mean error in a change of 0.92 eV, against a bar of 0.35 and 1.76 for predicting no change", "least_change_taken_as_resolved": "0.95 eV"}, "conduction offset": {"bar": "missed, with a mean error in a change of 0.70 eV, against a bar of 0.35 and 1.42 for predicting no change", "least_change_taken_as_resolved": "0.95 eV"}}}, "warnings": ["Nothing tests how far the two crystals would react in time, or whether this interface could be grown. Other faces, endings or oxygen contents can give very different values."], "substrate": {"formula": "Si2N2O", "space_group": "Cmc2_1", "lattice_lengths_A": [8.874, 5.489, 4.849], "face": "(110)", "cells_in_the_ending": 1, "outer_planes_before_relaxing": "SiN, O at 0.6 Å, N at 1.2 Å, Si₂ at 1.6 Å", "on_the_relaxed_bare_face": "each element's outermost atom lies at a depth of 0.0 Å for N, 0.4 Å for Si and 0.5 Å for O", "hse06_gap_eV": 6.65, "r2scan_rvv10_gap_without_spin_orbit_coupling_eV": 5.54, "spin_orbit_coupling_included": false, "bare_ionisation_energy_eV": 7.83, "bare_electron_affinity_eV": 1.18}, "film": {"formula": "SnO2", "space_group": "P4_2/mnm", "lattice_lengths_A": [4.752, 4.752, 3.205], "face": "(100)", "cells_in_the_ending": 1, "outer_planes_before_relaxing": "O, Sn at 0.9 Å, O at 1.8 Å, O at 2.4 Å", "on_the_relaxed_bare_face": "each element's outermost atom lies at a depth of 0.0 Å for O and 1.1 Å for Sn", "note": "The lattice lengths are the unstrained crystal's, and the bare levels the strained film's.", "hse06_gap_eV": 2.85, "r2scan_rvv10_gap_without_spin_orbit_coupling_eV": 1.75, "spin_orbit_coupling_included": true, "bare_ionisation_energy_eV": 9.45, "bare_electron_affinity_eV": 6.59}, "fit": "5 cells of SnO₂(100) on 3 of Si₂N₂O(110), with [010] along [001], in 75.9 Å² and 240 atoms; the film is strained by +2.0% and −2.3% in the plane and −0.1% along its normal", "values": {"valence_offset_eV": -1.12, "conduction_offset_eV": -4.91, "work_of_separation_J_per_m2": 2.02, "shortest_distance_across_A": 1.66, "interface_dipole_eV": 0.5, "alignment": "staggered (type II), with the lower conduction edge in SnO₂ and the higher valence edge in Si₂N₂O"}, "standard_errors": {}, "definitions": {"valence_offset_eV": "The film's valence edge less the substrate's.", "conduction_offset_eV": "The film's conduction edge less the substrate's.", "work_of_separation_J_per_m2": "The energy to part the interface into two relaxed slabs, with the film still strained.", "shortest_distance_across_A": "The shortest distance between an atom of the substrate and one of the film.", "interface_dipole_eV": "How far joining raises the film's levels against the substrate's, from where a common vacuum level puts them."}, "search": ["the learned potential PET-MAD, with D3's dispersion, relaxed 32 placings, and has a work of separation of 2.04 J/m² for this one", "Si₂N₂O ends, before relaxing and in one cell of its face, in SiN, O at 0.6 Å, N at 1.2 Å, Si₂ at 1.6 Å", "SnO₂ ends, before relaxing and in one cell of its face, in O, Sn at 0.9 Å, O at 1.8 Å, O at 2.4 Å"], "other_endings": [], "bonding": "shortest distance across 1.66 Å (O–Si, the film's atom first); contacts within 1.17 times their covalent radii and 0.7 Å of both atoms' shortest: O–Si 4.0 per nm² at 1.66–1.70 Å, Sn–N 4.0 per nm² at 2.10–2.41 Å", "structure": {"cell_A": [[4.849, 0.0, 0.0], [0.0, 15.652, 0.0], [0.0, 0.0, 50.4]], "symbols": "N Si O N Si Si N O Si N N Si O N Si Si N O Si N N Si O N Si Si N O Si N N Si O N Si Si N O Si N N Si O N Si Si N O Si N N Si O N Si Si N O Si N N Si O N Si Si N O Si N N Si O N Si Si N O Si N N Si O N Si Si N O Si N N Si O N Si Si N O Si N N Si O N Si Si N O Si N N Si O N Si Si N O Si N O Sn O O Sn O O Sn O O Sn O O Sn O O Sn O O Sn O O Sn O O Sn O O Sn O O Sn O O Sn O O Sn O O Sn O O Sn O O Sn O O Sn O O Sn O O Sn O O Sn O O Sn O O Sn O O Sn O O Sn O O Sn O O Sn O O Sn O O Sn O O Sn O O Sn O O Sn O O Sn O O Sn O O Sn O O Sn O O Sn O O Sn O O Sn O O Sn O O Sn O", "substrate_atoms": 120, "positions_from_the_learned_potential_A": [[0.73, 2.26, 6.77], [2.23, 2.62, 7.19], [2.81, 4.1, 7.3], [3.18, 1.46, 7.93], [0.03, 1.68, 8.17], [2.43, 5.22, 8.45], [0.75, 0.19, 8.74], [0.22, 2.77, 9.4], [4.85, 4.31, 9.85], [3.17, 4.71, 9.91], [0.75, 4.51, 11.39], [2.42, 4.88, 11.46], [2.68, 1.17, 11.99], [3.17, 3.77, 12.55], [4.85, 4.01, 12.86], [2.42, 2.33, 13.1], [0.75, 2.56, 13.42], [0.25, 5.16, 13.98], [4.85, 1.45, 14.51], [3.17, 1.84, 14.58], [0.75, 1.61, 16.06], [2.42, 1.99, 16.12], [2.68, 3.5, 16.66], [3.17, 0.89, 17.22], [4.85, 1.12, 17.53], [2.42, 4.66, 17.77], [0.75, 4.89, 18.09], [0.25, 2.27, 18.65], [0.02, 3.78, 19.22], [3.19, 4.19, 19.27], [0.79, 3.84, 20.75], [2.46, 4.24, 20.86], [2.72, 0.5, 21.42], [3.23, 3.08, 21.9], [0.05, 3.32, 22.25], [2.52, 1.66, 22.57], [0.82, 1.86, 22.79], [0.18, 4.6, 23.24], [0.07, 0.65, 23.81], [3.34, 1.2, 24.03], [0.73, 7.48, 6.77], [2.23, 7.84, 7.19], [2.81, 9.32, 7.3], [3.18, 6.68, 7.93], [0.03, 6.9, 8.17], [2.43, 10.44, 8.45], [0.75, 5.41, 8.74], [0.22, 7.99, 9.4], [4.85, 9.53, 9.85], [3.17, 9.93, 9.91], [0.75, 9.72, 11.39], [2.42, 10.1, 11.46], [2.68, 6.39, 11.99], [3.17, 8.99, 12.55], [4.85, 9.22, 12.86], [2.42, 7.55, 13.1], [0.75, 7.78, 13.42], [0.25, 10.38, 13.98], [4.85, 6.67, 14.51], [3.17, 7.06, 14.58], [0.75, 6.82, 16.06], [2.42, 7.21, 16.12], [2.68, 8.72, 16.66], [3.17, 6.1, 17.22], [4.85, 6.34, 17.53], [2.42, 9.88, 17.77], [0.75, 10.11, 18.09], [0.25, 7.49, 18.65], [0.01, 9.0, 19.22], [3.18, 9.39, 19.25], [0.76, 9.14, 20.76], [2.44, 9.45, 20.82], [2.67, 5.71, 21.53], [3.22, 8.32, 21.84], [4.85, 8.69, 22.27], [2.49, 6.96, 22.57], [0.81, 7.27, 22.84], [4.79, 9.96, 23.31], [0.05, 6.1, 23.87], [3.29, 6.63, 24.07], [0.73, 12.69, 6.77], [2.23, 13.06, 7.19], [2.81, 14.54, 7.3], [3.18, 11.9, 7.93], [0.03, 12.12, 8.17], [2.43, 0.01, 8.45], [0.75, 10.62, 8.74], [0.22, 13.2, 9.4], [4.85, 14.75, 9.85], [3.17, 15.14, 9.91], [0.75, 14.94, 11.39], [2.42, 15.31, 11.46], [2.68, 11.61, 11.99], [3.17, 14.21, 12.55], [4.85, 14.44, 12.86], [2.42, 12.76, 13.1], [0.75, 12.99, 13.42], [0.25, 15.59, 13.98], [4.85, 11.89, 14.51], [3.17, 12.28, 14.58], [0.75, 12.04, 16.06], [2.42, 12.43, 16.12], [2.68, 13.94, 16.66], [3.17, 11.32, 17.22], [4.85, 11.55, 17.53], [2.42, 15.09, 17.77], [0.75, 15.32, 18.09], [0.25, 12.71, 18.65], [4.83, 14.22, 19.13], [3.17, 14.62, 19.22], [0.74, 14.37, 20.62], [2.4, 14.72, 20.76], [2.73, 10.91, 21.46], [3.13, 13.5, 21.7], [4.79, 13.75, 21.99], [2.39, 12.15, 22.44], [0.71, 12.36, 22.55], [0.09, 14.88, 23.09], [4.77, 11.51, 23.81], [3.11, 11.98, 24.03], [4.01, 4.42, 43.63], [4.6, 5.99, 42.57], [0.85, 4.42, 41.69], [3.2, 5.99, 41.09], [2.23, 4.42, 40.18], [1.3, 5.99, 39.24], [3.73, 4.43, 38.75], [4.65, 5.99, 37.81], [0.71, 4.43, 36.84], [3.13, 6.0, 36.4], [2.23, 4.43, 35.43], [1.32, 5.99, 34.47], [3.74, 4.42, 34.02], [4.65, 5.99, 33.06], [0.71, 4.43, 32.09], [3.13, 6.0, 31.65], [2.23, 4.43, 30.68], [1.29, 6.0, 29.77], [3.69, 4.44, 29.24], [4.67, 6.02, 28.35], [0.79, 4.44, 27.57], [3.21, 5.97, 26.81], [2.11, 4.45, 26.1], [0.93, 6.0, 25.26], [4.01, 7.56, 43.63], [4.6, 9.12, 42.57], [0.85, 7.56, 41.69], [3.2, 9.12, 41.09], [2.23, 7.56, 40.18], [1.3, 9.12, 39.24], [3.73, 7.56, 38.75], [4.65, 9.12, 37.81], [0.71, 7.56, 36.84], [3.13, 9.13, 36.4], [2.23, 7.56, 35.43], [1.32, 9.12, 34.47], [3.74, 7.55, 34.02], [4.65, 9.12, 33.06], [0.71, 7.56, 32.09], [3.13, 9.13, 31.65], [2.23, 7.56, 30.68], [1.3, 9.12, 29.76], [3.7, 7.57, 29.22], [4.71, 9.11, 28.31], [0.84, 7.55, 27.4], [3.37, 9.12, 26.76], [2.34, 7.54, 25.82], [1.63, 9.11, 24.88], [4.01, 10.69, 43.63], [4.6, 12.25, 42.57], [0.85, 10.69, 41.69], [3.2, 12.25, 41.09], [2.23, 10.69, 40.18], [1.3, 12.25, 39.24], [3.73, 10.69, 38.75], [4.65, 12.25, 37.81], [0.71, 10.69, 36.84], [3.13, 12.26, 36.4], [2.23, 10.69, 35.43], [1.32, 12.25, 34.47], [3.74, 10.68, 34.02], [4.65, 12.25, 33.06], [0.71, 10.69, 32.09], [3.13, 12.26, 31.65], [2.23, 10.69, 30.68], [1.3, 12.26, 29.72], [3.7, 10.68, 29.2], [4.64, 12.24, 28.29], [0.82, 10.68, 27.45], [3.09, 12.27, 26.8], [2.23, 10.65, 25.93], [0.74, 11.96, 25.18], [4.01, 13.82, 43.63], [4.6, 15.38, 42.57], [0.85, 13.82, 41.69], [3.2, 15.38, 41.09], [2.23, 13.82, 40.18], [1.3, 15.38, 39.24], [3.73, 13.82, 38.75], [4.65, 15.38, 37.81], [0.71, 13.82, 36.84], [3.13, 15.39, 36.4], [2.23, 13.82, 35.43], [1.32, 15.38, 34.47], [3.74, 13.81, 34.02], [4.65, 15.38, 33.06], [0.71, 13.82, 32.09], [3.13, 15.39, 31.65], [2.23, 13.82, 30.68], [1.29, 15.37, 29.72], [3.71, 13.83, 29.18], [4.67, 15.38, 28.25], [0.7, 13.8, 27.28], [3.18, 15.3, 26.62], [2.07, 13.76, 25.79], [0.97, 0.06, 25.1], [4.01, 1.29, 43.63], [4.6, 2.86, 42.57], [0.85, 1.29, 41.69], [3.2, 2.86, 41.09], [2.23, 1.29, 40.18], [1.3, 2.86, 39.24], [3.73, 1.3, 38.75], [4.65, 2.86, 37.81], [0.71, 1.3, 36.84], [3.13, 2.86, 36.4], [2.23, 1.29, 35.43], [1.32, 2.86, 34.47], [3.74, 1.29, 34.02], [4.65, 2.86, 33.06], [0.71, 1.3, 32.09], [3.13, 2.86, 31.65], [2.23, 1.29, 30.68], [1.29, 2.85, 29.78], [3.66, 1.26, 29.18], [4.66, 2.85, 28.37], [0.81, 1.31, 27.43], [3.33, 2.92, 26.82], [2.33, 1.4, 25.88], [1.37, 2.99, 25.11]], "relaxed_positions_A": [[0.73, 2.26, 6.77], [2.23, 2.62, 7.19], [2.81, 4.1, 7.3], [3.18, 1.46, 7.93], [0.03, 1.68, 8.17], [2.43, 5.22, 8.45], [0.75, 0.19, 8.74], [0.22, 2.77, 9.4], [4.85, 4.31, 9.85], [3.17, 4.71, 9.91], [0.75, 4.51, 11.39], [2.42, 4.88, 11.46], [2.68, 1.17, 11.99], [3.17, 3.77, 12.55], [4.85, 4.01, 12.86], [2.42, 2.33, 13.1], [0.75, 2.56, 13.42], [0.25, 5.16, 13.98], [4.85, 1.45, 14.51], [3.17, 1.84, 14.58], [0.75, 1.61, 16.06], [2.42, 1.99, 16.12], [2.68, 3.5, 16.66], [3.17, 0.89, 17.22], [4.85, 1.12, 17.53], [2.42, 4.66, 17.77], [0.75, 4.89, 18.09], [0.25, 2.27, 18.65], [0.01, 3.78, 19.21], [3.19, 4.19, 19.28], [0.79, 3.84, 20.76], [2.46, 4.24, 20.86], [2.73, 0.5, 21.43], [3.23, 3.09, 21.92], [0.05, 3.33, 22.25], [2.52, 1.66, 22.56], [0.82, 1.85, 22.81], [0.2, 4.59, 23.27], [0.07, 0.63, 23.8], [3.33, 1.18, 24.03], [0.73, 7.48, 6.77], [2.23, 7.84, 7.19], [2.81, 9.32, 7.3], [3.18, 6.68, 7.93], [0.03, 6.9, 8.17], [2.43, 10.44, 8.45], [0.75, 5.41, 8.74], [0.22, 7.99, 9.4], [4.85, 9.53, 9.85], [3.17, 9.93, 9.91], [0.75, 9.72, 11.39], [2.42, 10.1, 11.46], [2.68, 6.39, 11.99], [3.17, 8.99, 12.55], [4.85, 9.22, 12.86], [2.42, 7.55, 13.1], [0.75, 7.78, 13.42], [0.25, 10.38, 13.98], [4.85, 6.67, 14.51], [3.17, 7.06, 14.58], [0.75, 6.82, 16.06], [2.42, 7.21, 16.12], [2.68, 8.72, 16.66], [3.17, 6.1, 17.22], [4.85, 6.34, 17.53], [2.42, 9.88, 17.77], [0.75, 10.11, 18.09], [0.25, 7.49, 18.65], [0.0, 9.0, 19.21], [3.17, 9.39, 19.26], [0.75, 9.15, 20.77], [2.44, 9.45, 20.82], [2.67, 5.7, 21.53], [3.21, 8.33, 21.86], [4.84, 8.69, 22.27], [2.47, 6.95, 22.56], [0.8, 7.27, 22.85], [4.77, 9.95, 23.34], [0.04, 6.09, 23.87], [3.27, 6.6, 24.07], [0.73, 12.69, 6.77], [2.23, 13.06, 7.19], [2.81, 14.54, 7.3], [3.18, 11.9, 7.93], [0.03, 12.12, 8.17], [2.43, 0.01, 8.45], [0.75, 10.62, 8.74], [0.22, 13.2, 9.4], [4.85, 14.75, 9.85], [3.17, 15.14, 9.91], [0.75, 14.94, 11.39], [2.42, 15.31, 11.46], [2.68, 11.61, 11.99], [3.17, 14.21, 12.55], [4.85, 14.44, 12.86], [2.42, 12.76, 13.1], [0.75, 12.99, 13.42], [0.25, 15.59, 13.98], [4.85, 11.89, 14.51], [3.17, 12.28, 14.58], [0.75, 12.04, 16.06], [2.42, 12.43, 16.12], [2.68, 13.94, 16.66], [3.17, 11.32, 17.22], [4.85, 11.55, 17.53], [2.42, 15.09, 17.77], [0.75, 15.32, 18.09], [0.25, 12.71, 18.65], [4.83, 14.22, 19.12], [3.17, 14.62, 19.22], [0.73, 14.38, 20.63], [2.4, 14.72, 20.75], [2.74, 10.9, 21.48], [3.12, 13.51, 21.72], [4.78, 13.75, 21.98], [2.38, 12.15, 22.43], [0.69, 12.35, 22.54], [0.11, 14.83, 23.13], [4.76, 11.51, 23.81], [3.1, 11.97, 24.04], [4.02, 4.44, 43.61], [4.61, 6.0, 42.54], [0.87, 4.44, 41.67], [3.21, 6.0, 41.06], [2.25, 4.44, 40.15], [1.31, 6.0, 39.21], [3.74, 4.44, 38.73], [4.66, 6.0, 37.78], [0.72, 4.44, 36.82], [3.14, 6.01, 36.37], [2.24, 4.44, 35.41], [1.33, 6.0, 34.44], [3.76, 4.43, 34.0], [4.66, 6.0, 33.03], [0.72, 4.44, 32.07], [3.14, 6.01, 31.62], [2.24, 4.44, 30.66], [1.29, 6.01, 29.76], [3.71, 4.45, 29.23], [4.68, 6.04, 28.32], [0.82, 4.46, 27.56], [3.21, 5.98, 26.82], [2.12, 4.47, 26.07], [0.92, 6.01, 25.27], [4.02, 7.57, 43.61], [4.61, 9.13, 42.54], [0.87, 7.57, 41.67], [3.21, 9.13, 41.06], [2.25, 7.57, 40.15], [1.31, 9.13, 39.21], [3.74, 7.57, 38.73], [4.66, 9.13, 37.78], [0.72, 7.57, 36.82], [3.14, 9.14, 36.37], [2.24, 7.57, 35.41], [1.33, 9.13, 34.44], [3.76, 7.56, 34.0], [4.66, 9.13, 33.03], [0.72, 7.57, 32.07], [3.14, 9.14, 31.62], [2.24, 7.57, 30.66], [1.3, 9.14, 29.75], [3.72, 7.59, 29.21], [4.72, 9.13, 28.28], [0.86, 7.57, 27.4], [3.39, 9.14, 26.73], [2.34, 7.55, 25.81], [1.6, 9.12, 24.9], [4.02, 10.7, 43.61], [4.61, 12.26, 42.54], [0.87, 10.7, 41.67], [3.21, 12.26, 41.06], [2.25, 10.7, 40.15], [1.31, 12.26, 39.21], [3.74, 10.7, 38.73], [4.66, 12.26, 37.78], [0.72, 10.7, 36.82], [3.14, 12.27, 36.37], [2.24, 10.7, 35.41], [1.33, 12.26, 34.44], [3.76, 10.69, 34.0], [4.66, 12.26, 33.03], [0.72, 10.7, 32.07], [3.14, 12.27, 31.62], [2.24, 10.7, 30.66], [1.3, 12.28, 29.71], [3.71, 10.69, 29.19], [4.65, 12.25, 28.27], [0.84, 10.7, 27.43], [3.08, 12.3, 26.8], [2.25, 10.68, 25.89], [0.73, 11.99, 25.18], [4.02, 13.83, 43.61], [4.61, 15.39, 42.54], [0.87, 13.83, 41.67], [3.21, 15.4, 41.06], [2.25, 13.83, 40.15], [1.31, 15.39, 39.21], [3.74, 13.83, 38.73], [4.66, 15.4, 37.78], [0.72, 13.84, 36.82], [3.14, 15.4, 36.37], [2.24, 13.83, 35.41], [1.33, 15.39, 34.44], [3.76, 13.83, 34.0], [4.66, 15.4, 33.03], [0.72, 13.84, 32.07], [3.14, 15.4, 31.62], [2.24, 13.83, 30.66], [1.3, 15.38, 29.7], [3.73, 13.84, 29.17], [4.67, 15.4, 28.23], [0.7, 13.81, 27.27], [3.17, 15.31, 26.63], [2.05, 13.77, 25.78], [0.97, 0.05, 25.12], [4.02, 1.31, 43.61], [4.61, 2.87, 42.54], [0.87, 1.31, 41.67], [3.21, 2.87, 41.06], [2.25, 1.31, 40.15], [1.31, 2.87, 39.21], [3.74, 1.31, 38.73], [4.66, 2.87, 37.78], [0.72, 1.31, 36.82], [3.14, 2.88, 36.37], [2.24, 1.31, 35.41], [1.33, 2.87, 34.44], [3.76, 1.3, 34.0], [4.66, 2.87, 33.03], [0.72, 1.31, 32.07], [3.14, 2.88, 31.62], [2.24, 1.31, 30.66], [1.29, 2.86, 29.77], [3.68, 1.28, 29.17], [4.68, 2.86, 28.34], [0.83, 1.32, 27.43], [3.34, 2.94, 26.81], [2.34, 1.41, 25.87], [1.34, 2.99, 25.14]], "largest_force_eV_per_A": 0.071}, "run_times": ["structure search with the learned potential PET-MAD and D3 (240 atoms): 592 s on 16 vCPUs (AMD EPYC).", "r²SCAN+rVV10 potentials and edges of a bulk crystal in our DFT code, 2 runs (6 to 10 atoms): 6 to 12 s each on 16 vCPUs (AMD EPYC, Intel Xeon).", "HSE06 band edges of a bulk crystal in our DFT code, 2 runs (6 to 10 atoms): 5 to 7 s each on 16 vCPUs (AMD EPYC).", "r²SCAN+rVV10 relaxation of a slab in our DFT code, 3 runs (120 to 240 atoms): 96 to 1,587 s each on 16 vCPUs (AMD EPYC).", "r²SCAN+rVV10 single point of a slab in our DFT code, 3 runs (120 to 240 atoms): 57 to 327 s each on 16 vCPUs (AMD EPYC)."]}